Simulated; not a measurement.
{"series": "Ordered monolayers: Si–H* + R–C≡CH → Si–CH=CHR*; Si(110), with one H on each top Si atom; 3.19 molecules per nm²", "what_changes": "the tail", "about": "These values are gathered from the members' own records, and the series may have further members that aren't given here. A pair of members is compared in the methods that have both. The methods disagree on it if two put it in opposite orders, each by more than any stated margin, and it's otherwise too close to tell if one is within that margin. Signs are counted likewise. A percentage is null where the mean size is within the margin. Agreement between methods doesn't show that they're right.", "quantities": [{"quantity": "the energy of the equation, per molecule, in eV", "methods_and_checks": ["Plane-wave PAW DFT in VASP 6.6.1, at 0 K with no vibrations. rev-vdW-DF2 relaxed the structures, and r²SCAN+rVV10, optB88-vdW and BEEF-vdW are single points on those. These calculations missed our marks against measured monolayers, as their changes of work function are off by 69 to 87%, mostly too negative, and their energies are unchecked. A second, harder search of 55 random layers found a packing over 0.1 eV lower for 3 of them, by up to 0.3 eV (16%). It moved their changes of work function, which depend strongly on the packing, by about 0.14 eV (12%) on average, and by up to 1.6 eV."], "members": [{"member": "R = butyl", "rev-vdW-DF2": -2.31, "r²SCAN+rVV10": -2.38, "optB88-vdW": -2.42, "BEEF-vdW": -2.07}, {"member": "R = phenyl", "rev-vdW-DF2": -2.38, "r²SCAN+rVV10": -2.5, "optB88-vdW": -2.49, "BEEF-vdW": -2.1}, {"member": "R = octyl", "rev-vdW-DF2": -2.63, "r²SCAN+rVV10": -2.7, "optB88-vdW": -2.87, "BEEF-vdW": -2.35}, {"member": "R = 1H,1H,2H,2H-perfluorodecyl", "rev-vdW-DF2": -2.66, "r²SCAN+rVV10": -2.88, "optB88-vdW": -3.11, "BEEF-vdW": -2.68}, {"member": "R = dodecyl", "rev-vdW-DF2": -2.98, "r²SCAN+rVV10": -3.05, "optB88-vdW": -3.36, "BEEF-vdW": -2.63}, {"member": "R = octadecyl", "rev-vdW-DF2": -3.51, "r²SCAN+rVV10": -3.59, "optB88-vdW": -4.11, "BEEF-vdW": -3.05}], "agreement": {"margin": 0.1, "all methods": {"on_each_member's_sign": {"agree": 6, "disagree": 0}, "on_each_pair's_order": {"agree": 12, "disagree": 0, "too_close_to_tell": 3}}, "r²SCAN+rVV10 against rev-vdW-DF2": {"on_each_member's_sign": {"agree": 6, "disagree": 0}, "on_each_pair's_order": {"agree": 13, "disagree": 0, "too_close_to_tell": 2}, "mean_difference": -0.105, "mean_absolute_difference_as_percent_of_the_mean_size": 3.8, "mean_absolute_difference_in_changes_between_members_as_percent_of_their_mean_size": 11.6}, "optB88-vdW against rev-vdW-DF2": {"on_each_member's_sign": {"agree": 6, "disagree": 0}, "on_each_pair's_order": {"agree": 13, "disagree": 0, "too_close_to_tell": 2}, "mean_difference": -0.315, "mean_absolute_difference_as_percent_of_the_mean_size": 11.5, "mean_absolute_difference_in_changes_between_members_as_percent_of_their_mean_size": 46.1}, "BEEF-vdW against rev-vdW-DF2": {"on_each_member's_sign": {"agree": 6, "disagree": 0}, "on_each_pair's_order": {"agree": 12, "disagree": 0, "too_close_to_tell": 3}, "mean_difference": 0.265, "mean_absolute_difference_as_percent_of_the_mean_size": 9.9, "mean_absolute_difference_in_changes_between_members_as_percent_of_their_mean_size": 34.9}}}, {"quantity": "the change of work function, in eV", "methods_and_checks": ["Plane-wave PAW DFT in VASP 6.6.1, at 0 K with no vibrations. rev-vdW-DF2 relaxed the structures, and r²SCAN+rVV10, optB88-vdW and BEEF-vdW are single points on those. These calculations missed our marks against measured monolayers, as their changes of work function are off by 69 to 87%, mostly too negative, and their energies are unchecked. A second, harder search of 55 random layers found a packing over 0.1 eV lower for 3 of them, by up to 0.3 eV (16%). It moved their changes of work function, which depend strongly on the packing, by about 0.14 eV (12%) on average, and by up to 1.6 eV."], "members": [{"member": "R = butyl", "rev-vdW-DF2": -0.75, "r²SCAN+rVV10": -0.77, "optB88-vdW": -0.75, "BEEF-vdW": -0.74}, {"member": "R = phenyl", "rev-vdW-DF2": -0.66, "r²SCAN+rVV10": -0.68, "optB88-vdW": -0.67, "BEEF-vdW": -0.65}, {"member": "R = octyl", "rev-vdW-DF2": -0.76, "r²SCAN+rVV10": -0.78, "optB88-vdW": -0.75, "BEEF-vdW": -0.75}, {"member": "R = 1H,1H,2H,2H-perfluorodecyl", "rev-vdW-DF2": 0.27, "r²SCAN+rVV10": 0.26, "optB88-vdW": 0.28, "BEEF-vdW": 0.3}, {"member": "R = dodecyl", "rev-vdW-DF2": -0.76, "r²SCAN+rVV10": -0.78, "optB88-vdW": -0.75, "BEEF-vdW": -0.75}, {"member": "R = octadecyl", "rev-vdW-DF2": -0.75, "r²SCAN+rVV10": -0.78, "optB88-vdW": -0.75, "BEEF-vdW": -0.74}], "agreement": {"margin": 0.3, "all methods": {"on_each_member's_sign": {"agree": 5, "disagree": 0, "too_close_to_tell": 1}, "on_each_pair's_order": {"agree": 5, "disagree": 0, "too_close_to_tell": 10}}, "r²SCAN+rVV10 against rev-vdW-DF2": {"on_each_member's_sign": {"agree": 5, "disagree": 0, "too_close_to_tell": 1}, "on_each_pair's_order": {"agree": 5, "disagree": 0, "too_close_to_tell": 10}, "mean_difference": -0.02, "mean_absolute_difference_as_percent_of_the_mean_size": 3.0, "mean_absolute_difference_in_changes_between_members_as_percent_of_their_mean_size": 1.8}, "optB88-vdW against rev-vdW-DF2": {"on_each_member's_sign": {"agree": 5, "disagree": 0, "too_close_to_tell": 1}, "on_each_pair's_order": {"agree": 5, "disagree": 0, "too_close_to_tell": 10}, "mean_difference": 0.00333, "mean_absolute_difference_as_percent_of_the_mean_size": 1.0, "mean_absolute_difference_in_changes_between_members_as_percent_of_their_mean_size": 2.6}, "BEEF-vdW against rev-vdW-DF2": {"on_each_member's_sign": {"agree": 5, "disagree": 0, "too_close_to_tell": 1}, "on_each_pair's_order": {"agree": 5, "disagree": 0, "too_close_to_tell": 10}, "mean_difference": 0.0133, "mean_absolute_difference_as_percent_of_the_mean_size": 2.0, "mean_absolute_difference_in_changes_between_members_as_percent_of_their_mean_size": 1.8}}}]}